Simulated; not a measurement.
{"material": "Pmmn Cu₃Sn(100) on Fddd RuAl₂(001)", "family": "metals on semiconductors and insulators", "design": {"substrate": "RuAl2", "film": "Cu3Sn", "fit": 1}, "method": "One abrupt interface between two stoichiometric slabs in vacuum, at 0 K, with the film strained to the substrate. Indices are on the axes of each space group's standard setting. Each crystal was relaxed beforehand in r²SCAN+rVV10 in VASP. The learned potential PET-MAD ranked its faces and endings, and with D3 chose the arrangement, and but for magnetic metals and some other magnets set the film's thinning and inner displacements and each slab's far face, which DFT holds as they are. r²SCAN+rVV10 in our DFT code (PAW, 480 eV, dipole correction) relaxed up to 6 Å on each side of the interface, and the same atoms of each slab alone, for up to three pairs of endings. The values are those of the pair with the highest work of separation less the cost of its two cuts, which is the potential's less what the bare slabs gain in DFT. Band edges are those of the unstrained bulk crystals in HSE06, plus any spin–orbit shift from r²SCAN in VASP, lined up by the atoms' potentials in each slab's middle, and followed to the interface along any field there.", "check_against_measurements": {"summary": "The barriers were compared with published measurements on 249 pairs, whatever face was measured and with a pair's two barriers related by its measured gap, and were 0.45 eV off for electrons and 0.53 for holes (root mean square), with the largest misses on wide gaps. Their differences between two substrates under one metal beat predicting none, though for electrons only narrowly without the gaps of over 5 eV, but those between two metals on one substrate didn't: they were 0.44 eV off against 0.38, though 70% of those measured at 0.2 eV or more had the right sign. The works were compared with those of 62 pairs, mostly from liquid drops on ceramics or glass and then raised by 28% (the median by which the solid metals' calculated surface energies exceed their liquids' measured surface tensions), and were 0.76 J/m² too high on average, most of all on nitrides, SiC and diamond, and their differences were worse than predicting none (1.04 against 0.54 J/m²). The dipole is unchecked. Where two metals' barriers were calculated to differ by 0.65 eV or more, the measured difference was typically a third of that, so a ranking of metals is the calculation's, and may not hold in real contacts. The 25 electron barriers that were calculated at 0.6 eV or less, with 1.5 eV or more for holes, were 0.5 eV too low on average. About a fifth of the library was added after this comparison: most of its magnets, ordered alloys and semimetals, every crystal of over 24 atoms, and those with Pr, Nd or a noble gas. Eleven electron barriers with those metals, seven of them Cr's, were then 0.77 eV off, or 0.43 without Cr on BN, which was 2.2 eV too low. Three more were stopped unfinished.", "properties": {"electron barrier": {"bar": "missed, with an error in a change of substrate of 0.63 eV, against a bar of 0.40 and 1.31 for predicting no change", "least_change_taken_as_resolved": "0.65 eV"}, "hole barrier": {"bar": "missed, with an error in a change of substrate of 0.80 eV, against a bar of 0.40 and 1.71 for predicting no change", "least_change_taken_as_resolved": "0.8 eV"}}, "failed": {"a barrier's change between two metals on one substrate": "an error of 0.44 eV, against a bar of 0.40 and 0.38 for predicting no change", "work of separation": "an error in a change of 1.04 J/m², against a bar of 0.45 and 0.54 for predicting no change"}}, "known_limit": "Against measurements of liquid metals on crystals with a gap, this method's works of separation did worse than predicting no change. They are those of ideal, clean faces, and can be many times the measured ones, above all on diamond, SiC and nitrides.", "warnings": ["Nothing tests how far the two crystals would react in time, or whether this interface could be grown. Other faces, endings or oxygen contents can give very different values."], "caution": "Some of these results are doubtful; see the notes after them.", "substrate": {"formula": "RuAl2", "space_group": "Fddd", "lattice_lengths_A": [4.699, 7.963, 8.772], "face": "(001)", "cells_in_the_ending": 1, "outer_planes_before_relaxing": "RuAl₂, RuAl₂ at 2.2 Å", "on_the_relaxed_bare_face": "each element's outermost atom lies at a depth of 0.0 Å for Al and 0.1 Å for Ru", "hse06_gap_eV": 0.59, "r2scan_rvv10_gap_without_spin_orbit_coupling_eV": 0.18, "spin_orbit_coupling_included": true, "bare_ionisation_energy_eV": 4.39, "bare_electron_affinity_eV": 3.8}, "film": {"formula": "Cu3Sn", "space_group": "Pmmn", "lattice_lengths_A": [4.282, 5.459, 4.757], "face": "(100)", "cells_in_the_ending": 1, "outer_planes_before_relaxing": "Cu₃Sn, Cu₃Sn at 2.1 Å", "on_the_relaxed_bare_face": "each element's outermost atom lies at a depth of 0.0 Å for Sn and 0.3 Å for Cu", "note": "The lattice lengths are the unstrained crystal's, and the bare levels the strained film's.", "bare_work_function_eV": 4.69}, "fit": "3 cells of Cu₃Sn(100) on 4 of RuAl₂(001), with [001] along [100], in 74.8 Å² and 204 atoms; the film is strained by −1.2% and −2.8% in the plane and +2.2% along its normal", "values": {"electron_barrier_eV": 0.74, "hole_barrier_eV": -0.14, "work_of_separation_J_per_m2": 2.91, "shortest_distance_across_A": 2.54, "interface_dipole_eV": 0.16}, "standard_errors": {"electron_barrier_eV": 0.14, "hole_barrier_eV": 0.14, "interface_dipole_eV": 0.14}, "definitions": {"electron_barrier_eV": "The substrate's conduction edge less the Fermi level.", "hole_barrier_eV": "The Fermi level less the substrate's valence edge.", "work_of_separation_J_per_m2": "The energy to part the interface into two relaxed slabs, with the film still strained.", "shortest_distance_across_A": "The shortest distance between an atom of the substrate and one of the film.", "interface_dipole_eV": "How far joining raises the film's levels against the substrate's, from where a common vacuum level puts them.", "standard_errors": "Rough allowances for tied endings, a field in a slab, charge in r²SCAN's bands or a semimetal's gap on the k-mesh. They aren't statistical, and leave out the method's own error."}, "search": ["the learned potential PET-MAD, with D3's dispersion, relaxed 32 placings, and has a work of separation of 3.21 J/m² for this one", "RuAl₂ ends, before relaxing and in one cell of its face, in RuAl₂, RuAl₂ at 2.2 Å", "Cu₃Sn ends, before relaxing and in one cell of its face, in Cu₃Sn, Cu₃Sn at 2.1 Å"], "other_endings": [], "bonding": "shortest distance across 2.54 Å (Cu–Al, the film's atom first); contacts within 1.17 times their covalent radii and 0.7 Å of both atoms' shortest: Cu–Al 24.1 per nm² at 2.54–2.72 Å, Cu–Ru 12.0 per nm² at 2.65–2.78 Å, Sn–Ru 4.0 per nm² at 2.74–2.78 Å, Sn–Al 8.0 per nm² at 2.81–2.89 Å", "structure": {"cell_A": [[-2.388, 4.047, 0.0], [-13.715, -8.094, 0.0], [0.0, 0.0, 50.4]], "symbols": "Ru Al Al Ru Al Al Ru Al Al Ru Al Al Ru Al Al Ru Al Al Ru Al Al Ru Al Al Ru Al Al Ru Al Al Ru Al Al Ru Al Al Ru Al Al Ru Al Al Ru Al Al Ru Al Al Ru Al Al Ru Al Al Ru Al Al Ru Al Al Ru Al Al Ru Al Al Ru Al Al Ru Al Al Ru Al Al Ru Al Al Ru Al Al Ru Al Al Ru Al Al Ru Al Al Ru Al Al Ru Al Al Ru Al Al Ru Al Al Ru Al Al Ru Al Al Ru Al Al Ru Al Al Ru Al Al Ru Al Al Ru Al Al Ru Al Al Ru Al Al Ru Al Al Cu Cu Cu Sn Cu Cu Cu Sn Cu Cu Cu Sn Cu Cu Cu Sn Cu Cu Cu Sn Cu Cu Cu Sn Cu Cu Cu Sn Cu Cu Cu Sn Cu Cu Cu Sn Cu Cu Cu Sn Cu Cu Cu Sn Cu Cu Cu Sn Cu Cu Cu Sn Cu Cu Cu Sn Cu Cu Cu Sn Cu Cu Cu Sn Cu Cu Cu Sn Cu Cu Cu Sn", "substrate_atoms": 132, "positions_from_the_learned_potential_A": [[-10.36, -2.03, 7.75], [-7.99, -3.39, 7.55], [-8.12, -0.66, 7.54], [-11.48, -4.05, 9.89], [-9.22, -2.73, 9.81], [-6.89, -1.33, 9.81], [-9.17, -4.05, 12.05], [-9.19, -1.34, 12.02], [-6.91, -2.71, 12.02], [-8.05, -2.02, 14.21], [-5.79, -0.69, 14.21], [-10.31, -3.36, 14.21], [-10.36, -2.02, 16.4], [-8.0, -3.36, 16.4], [-8.11, -0.69, 16.4], [-11.48, -4.05, 18.6], [-9.22, -2.72, 18.6], [-6.88, -1.33, 18.6], [-9.17, -4.05, 20.79], [-9.19, -1.33, 20.79], [-6.91, -2.72, 20.79], [-8.05, -2.02, 22.98], [-5.79, -0.69, 22.98], [-10.31, -3.36, 22.98], [-10.35, -2.02, 25.16], [-8.0, -3.35, 25.18], [-8.11, -0.69, 25.17], [-11.46, -4.04, 27.31], [-9.23, -2.69, 27.38], [-6.88, -1.31, 27.35], [-9.14, -4.06, 29.5], [-9.19, -1.28, 29.63], [-6.89, -2.7, 29.53], [-5.74, -2.03, 7.75], [-5.76, 0.65, 7.55], [-3.49, -0.66, 7.54], [-9.25, -0.0, 9.89], [-6.99, 1.32, 9.81], [-2.27, -1.33, 9.81], [-6.94, -0.0, 12.05], [-4.57, -1.34, 12.02], [-4.68, 1.33, 12.02], [-5.82, 2.02, 14.21], [-1.17, -0.69, 14.21], [-5.69, -3.36, 14.21], [-5.74, -2.02, 16.4], [-5.76, 0.69, 16.4], [-3.48, -0.69, 16.4], [-9.25, -0.0, 18.6], [-4.6, -2.72, 18.6], [-2.26, -1.33, 18.6], [-6.93, -0.0, 20.79], [-4.57, -1.33, 20.79], [-4.68, 1.33, 20.79], [-5.82, 2.02, 22.98], [-1.17, -0.69, 22.98], [-8.07, 0.69, 22.98], [-5.74, -2.02, 25.16], [-5.76, 0.7, 25.17], [-3.48, -0.69, 25.18], [-6.85, -4.04, 27.35], [-4.61, -2.69, 27.36], [-4.64, 2.71, 27.38], [-6.9, 0.04, 29.48], [-4.55, -1.26, 29.53], [-4.61, 1.34, 29.62], [-3.51, 2.02, 7.75], [-1.14, 0.65, 7.55], [-14.97, -4.71, 7.54], [-4.63, -0.0, 9.89], [-2.36, 1.32, 9.81], [-13.75, -5.37, 9.81], [-2.31, -0.0, 12.05], [-2.33, 2.71, 12.02], [-13.77, -6.76, 12.02], [-1.19, 2.02, 14.21], [-12.65, -4.74, 14.21], [-3.45, 0.69, 14.21], [-3.51, 2.02, 16.4], [-1.14, 0.69, 16.4], [-14.96, -4.74, 16.4], [-4.62, -0.0, 18.6], [-2.37, 1.33, 18.6], [-13.74, -5.38, 18.6], [-2.31, -0.0, 20.79], [-2.33, 2.72, 20.79], [-13.77, -6.76, 20.79], [-1.19, 2.02, 22.98], [-12.65, -4.74, 22.98], [-3.45, 0.69, 22.98], [-3.51, 2.02, 25.15], [-1.14, 0.69, 25.16], [-14.97, -4.74, 25.16], [-4.62, 0.02, 27.34], [-2.37, 1.33, 27.34], [-13.73, -5.38, 27.33], [-2.24, 0.02, 29.49], [-2.26, 2.72, 29.52], [-13.66, -6.75, 29.51], [-12.6, -6.07, 7.75], [-12.62, -3.39, 7.55], [-10.35, -4.71, 7.54], [-2.39, 4.04, 9.89], [-13.84, -2.73, 9.81], [-9.13, -5.37, 9.81], [-13.79, -4.05, 12.05], [-11.42, -5.38, 12.02], [-11.54, -2.71, 12.02], [-10.29, -6.07, 14.21], [-8.03, -4.74, 14.21], [-12.54, -7.4, 14.21], [-12.6, -6.07, 16.4], [-12.62, -3.36, 16.4], [-10.34, -4.74, 16.4], [0.0, 0.0, 18.6], [-11.46, -6.76, 18.6], [-9.11, -5.38, 18.6], [-13.79, -4.05, 20.79], [-11.43, -5.38, 20.79], [-11.53, -2.72, 20.79], [-10.29, -6.07, 22.98], [-8.03, -4.74, 22.98], [-14.93, -3.36, 22.98], [-12.59, -6.07, 25.15], [-12.61, -3.36, 25.16], [-10.33, -4.74, 25.16], [-16.1, -4.05, 27.32], [-11.45, -6.76, 27.33], [-9.11, -5.37, 27.35], [-13.74, -4.05, 29.42], [-11.45, -5.37, 29.52], [-11.46, -2.77, 29.53], [-2.3, 2.64, 42.52], [-13.72, -6.69, 42.51], [-11.47, -5.35, 42.51], [-13.79, -4.01, 42.86], [-12.21, -6.68, 40.4], [-14.46, -5.38, 40.42], [-12.26, -4.08, 40.42], [-0.74, -0.01, 40.4], [-2.27, 2.59, 38.25], [-13.74, -6.69, 38.24], [-11.46, -5.35, 38.24], [-13.79, -4.0, 38.21], [-12.26, -6.6, 36.07], [-14.51, -5.42, 36.06], [-12.2, -4.05, 36.06], [-0.72, -0.01, 36.07], [-2.28, 2.58, 33.86], [-13.74, -6.63, 33.88], [-11.51, -5.32, 33.89], [-13.81, -3.96, 33.91], [-12.22, -6.66, 31.62], [-14.5, -5.34, 31.66], [-12.28, -4.02, 31.67], [-0.82, 0.03, 31.86], [-11.44, -2.76, 42.52], [-9.15, -3.99, 42.51], [-6.89, -2.66, 42.51], [-9.22, -1.31, 42.86], [-7.63, -3.98, 40.4], [-9.89, -2.68, 40.42], [-7.69, -1.38, 40.42], [-9.88, -5.4, 40.4], [-11.42, -2.8, 38.25], [-9.17, -4.0, 38.24], [-6.89, -2.65, 38.24], [-9.22, -1.31, 38.21], [-7.66, -3.94, 36.07], [-9.93, -2.71, 36.07], [-7.64, -1.39, 36.07], [-9.88, -5.42, 36.07], [-11.4, -2.8, 33.87], [-9.14, -3.98, 33.98], [-6.88, -2.68, 33.9], [-9.19, -1.31, 33.87], [-7.62, -3.98, 31.7], [-9.93, -2.64, 31.66], [-7.61, -1.46, 31.67], [-9.88, -5.31, 31.86], [-6.87, -0.06, 42.52], [-4.58, -1.29, 42.51], [-2.32, 0.04, 42.51], [-4.64, 1.39, 42.86], [-3.06, -1.29, 40.4], [-5.32, 0.02, 40.42], [-3.12, 1.32, 40.42], [-5.31, -2.7, 40.4], [-6.84, -0.11, 38.25], [-4.59, -1.3, 38.24], [-2.31, 0.05, 38.24], [-4.64, 1.39, 38.21], [-3.09, -1.24, 36.07], [-5.33, -0.03, 36.07], [-3.07, 1.34, 36.06], [-5.3, -2.72, 36.08], [-6.81, -0.16, 34.0], [-4.57, -1.32, 33.9], [-2.35, 0.04, 33.98], [-4.65, 1.37, 33.87], [-3.09, -1.32, 31.67], [-5.29, -0.09, 31.69], [-3.13, 1.36, 31.67], [-5.23, -2.85, 31.86]], "relaxed_positions_A": [[-10.36, -2.03, 7.75], [-7.99, -3.39, 7.55], [-8.12, -0.66, 7.54], [-11.48, -4.05, 9.89], [-9.22, -2.73, 9.81], [-6.89, -1.33, 9.81], [-9.17, -4.05, 12.05], [-9.19, -1.34, 12.02], [-6.91, -2.71, 12.02], [-8.05, -2.02, 14.21], [-5.79, -0.69, 14.21], [-10.31, -3.36, 14.21], [-10.36, -2.02, 16.4], [-8.0, -3.36, 16.4], [-8.11, -0.69, 16.4], [-11.48, -4.05, 18.6], [-9.22, -2.72, 18.6], [-6.88, -1.33, 18.6], [-9.17, -4.05, 20.79], [-9.19, -1.33, 20.79], [-6.91, -2.72, 20.79], [-8.05, -2.02, 22.98], [-5.79, -0.69, 22.98], [-10.31, -3.36, 22.98], [-10.35, -2.02, 25.18], [-7.99, -3.35, 25.19], [-8.11, -0.69, 25.17], [-11.46, -4.05, 27.35], [-9.21, -2.69, 27.4], [-6.87, -1.31, 27.37], [-9.14, -4.07, 29.54], [-9.2, -1.28, 29.66], [-6.92, -2.69, 29.56], [-5.74, -2.03, 7.75], [-5.76, 0.65, 7.55], [-3.49, -0.66, 7.54], [-9.25, -0.0, 9.89], [-6.99, 1.32, 9.81], [-2.27, -1.33, 9.81], [-6.94, -0.0, 12.05], [-4.57, -1.34, 12.02], [-4.68, 1.33, 12.02], [-5.82, 2.02, 14.21], [-1.17, -0.69, 14.21], [-5.69, -3.36, 14.21], [-5.74, -2.02, 16.4], [-5.76, 0.69, 16.4], [-3.48, -0.69, 16.4], [-9.25, 0.0, 18.6], [-4.6, -2.72, 18.6], [-2.26, -1.33, 18.6], [-6.93, 0.0, 20.79], [-4.57, -1.33, 20.79], [-4.68, 1.33, 20.79], [-5.82, 2.02, 22.98], [-1.17, -0.69, 22.98], [-8.07, 0.69, 22.98], [-5.74, -2.02, 25.18], [-5.76, 0.69, 25.18], [-3.47, -0.69, 25.18], [-6.85, -4.04, 27.39], [-4.59, -2.69, 27.37], [-4.63, 2.7, 27.39], [-6.9, 0.04, 29.54], [-4.57, -1.26, 29.57], [-4.62, 1.34, 29.65], [-3.51, 2.02, 7.75], [-1.14, 0.65, 7.55], [-14.97, -4.71, 7.54], [-4.63, -0.0, 9.89], [-2.36, 1.32, 9.81], [-13.75, -5.37, 9.81], [-2.31, -0.0, 12.05], [-2.33, 2.71, 12.02], [-13.77, -6.76, 12.02], [-1.19, 2.02, 14.21], [-12.65, -4.74, 14.21], [-3.45, 0.69, 14.21], [-3.51, 2.02, 16.4], [-1.14, 0.69, 16.4], [-14.96, -4.74, 16.4], [-4.62, 0.0, 18.6], [-2.37, 1.33, 18.6], [-13.74, -5.38, 18.6], [-2.31, 0.0, 20.79], [-2.33, 2.72, 20.79], [-13.77, -6.76, 20.79], [-1.19, 2.02, 22.98], [-12.65, -4.74, 22.98], [-3.45, 0.69, 22.98], [-3.5, 2.03, 25.17], [-1.13, 0.69, 25.16], [-14.96, -4.74, 25.16], [-4.61, 0.02, 27.38], [-2.35, 1.33, 27.35], [-13.73, -5.38, 27.34], [-2.23, 0.01, 29.53], [-2.28, 2.71, 29.54], [-13.67, -6.77, 29.54], [-12.6, -6.07, 7.75], [-12.62, -3.39, 7.55], [-10.35, -4.71, 7.54], [-2.39, 4.04, 9.89], [-13.84, -2.73, 9.81], [-9.13, -5.37, 9.81], [-13.79, -4.05, 12.05], [-11.42, -5.38, 12.02], [-11.54, -2.71, 12.02], [-10.29, -6.07, 14.21], [-8.03, -4.74, 14.21], [-12.54, -7.4, 14.21], [-12.6, -6.07, 16.4], [-12.62, -3.36, 16.4], [-10.34, -4.74, 16.4], [0.0, 0.0, 18.6], [-11.46, -6.76, 18.6], [-9.11, -5.38, 18.6], [-13.79, -4.05, 20.79], [-11.43, -5.38, 20.79], [-11.53, -2.72, 20.79], [-10.29, -6.07, 22.98], [-8.03, -4.74, 22.98], [-14.93, -3.36, 22.98], [-12.59, -6.07, 25.16], [-12.61, -3.36, 25.16], [-10.33, -4.74, 25.17], [-16.09, -4.05, 27.35], [-11.44, -6.76, 27.34], [-9.11, -5.38, 27.37], [-13.74, -4.05, 29.49], [-11.45, -5.37, 29.54], [-11.46, -2.77, 29.56], [-2.31, 2.63, 42.62], [-13.73, -6.69, 42.6], [-11.48, -5.36, 42.6], [-13.8, -4.01, 42.95], [-12.22, -6.69, 40.5], [-14.47, -5.38, 40.51], [-12.27, -4.08, 40.51], [-0.75, -0.01, 40.49], [-2.28, 2.59, 38.34], [-13.75, -6.7, 38.33], [-11.47, -5.35, 38.33], [-13.8, -4.01, 38.3], [-12.26, -6.61, 36.14], [-14.51, -5.43, 36.12], [-12.21, -4.07, 36.13], [-0.73, -0.02, 36.15], [-2.29, 2.57, 33.91], [-13.75, -6.65, 33.93], [-11.51, -5.33, 33.94], [-13.82, -3.98, 33.98], [-12.25, -6.64, 31.68], [-14.53, -5.36, 31.7], [-12.3, -4.04, 31.72], [-0.82, 0.01, 31.9], [-11.45, -2.76, 42.62], [-9.16, -3.99, 42.6], [-6.9, -2.66, 42.6], [-9.22, -1.31, 42.95], [-7.64, -3.99, 40.5], [-9.9, -2.69, 40.51], [-7.7, -1.38, 40.51], [-9.89, -5.41, 40.49], [-11.42, -2.81, 38.34], [-9.17, -4.0, 38.33], [-6.9, -2.66, 38.33], [-9.22, -1.31, 38.3], [-7.67, -3.95, 36.14], [-9.94, -2.72, 36.13], [-7.65, -1.4, 36.14], [-9.89, -5.43, 36.15], [-11.42, -2.81, 33.91], [-9.16, -3.98, 34.04], [-6.91, -2.67, 33.95], [-9.22, -1.31, 33.92], [-7.65, -3.97, 31.76], [-9.95, -2.64, 31.72], [-7.65, -1.47, 31.72], [-9.91, -5.34, 31.88], [-6.88, -0.07, 42.62], [-4.59, -1.3, 42.6], [-2.33, 0.04, 42.6], [-4.65, 1.38, 42.95], [-3.07, -1.29, 40.5], [-5.33, 0.01, 40.51], [-3.12, 1.31, 40.51], [-5.32, -2.71, 40.49], [-6.85, -0.11, 38.34], [-4.6, -1.3, 38.33], [-2.32, 0.04, 38.33], [-4.65, 1.39, 38.3], [-3.1, -1.25, 36.14], [-5.34, -0.04, 36.15], [-3.07, 1.33, 36.13], [-5.31, -2.72, 36.15], [-6.83, -0.15, 34.06], [-4.58, -1.3, 33.94], [-2.35, 0.03, 34.05], [-4.66, 1.37, 33.92], [-3.11, -1.32, 31.72], [-5.31, -0.08, 31.75], [-3.15, 1.34, 31.72], [-5.27, -2.83, 31.89]], "largest_force_eV_per_A": 0.024}, "notes_on_the_results": {"warnings": ["The slab of RuAl₂ carries a field, by which its levels are put 0.16 eV lower at the interface than in its middle. The values are less sure for that.", "Alone, the slab of RuAl₂ has states deep in its gap, as a face that isn't fully reconstructed does. Its bare levels, the dipole and the work may therefore be far from a real surface's, and so may the line-up where the crystals hardly bond.", "A negative barrier's size isn't reliable, since the edges were corrected after the charge had settled, and the k-mesh misses the band's extremum. It means that there is little or no barrier, and that the other is about the gap."]}, "run_times": ["structure search with the learned potential PET-MAD and D3 (204 atoms): 267 s on 16 vCPUs (AMD EPYC).", "r²SCAN+rVV10 potentials and edges of a bulk crystal in our DFT code (6 atoms): 6 s on 16 vCPUs (AMD EPYC).", "HSE06 band edges of a bulk crystal in our DFT code (6 atoms): 12 s on 16 vCPUs (Intel Xeon).", "r²SCAN+rVV10 relaxation of a slab in our DFT code, 3 runs (72 to 204 atoms): 109 to 1,206 s each on 16 vCPUs (AMD EPYC, Intel Xeon).", "r²SCAN+rVV10 single point of a slab in our DFT code (204 atoms): 552 s on 60 vCPUs (Intel Xeon).", "r²SCAN+rVV10 single point of a slab in our DFT code, 2 runs (72 to 132 atoms): 77 to 83 s each on 16 vCPUs (AMD EPYC)."]}